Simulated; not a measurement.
{"reaction": "Al(CH3CH(CH3)O)(CH3)2 + Cl → Al(CH3C(CH3)O)(CH3)2 + HCl", "what": "Abstraction in the gas: Cl takes H from C.", "abbreviations": {"CH3CH(CH3)O": "isopropoxide"}, "about": "One reaction of two uncharged molecules in the gas. The first is a precursor for atomic layer or chemical vapour deposition, a fragment of one or the product of its earlier exchanges, and the other a co-reactant, etchant, by-product or radical that it may meet. Such reactions run where doses overlap, and are only analogues of those on a surface. The reaction was listed by rule, so the same pair may react faster in another way, and its molecules may never have been made. Each is taken as a monomer, though some, such as BH3 and many of Al's, dimerise. Formulas show which atoms are joined, and no multiple bonds.", "method": {"program": "PySCF 2.15.1, in Gaussian basis sets with density fitting. Elements beyond Kr have scalar-relativistic core potentials, and lighter ones no relativity.", "search": "The learned potential OrbMol-v2 searched each molecule's shapes, conformers and spins. It sought the path from random guesses with the bonds half made, and by drawing the free molecules together, and followed each saddle down on both sides. Isomers of one complex are taken to interconvert freely.", "structures": "The lowest few forms of each molecule and the lowest path's saddles were relaxed in ωB97X-D3(BJ), in def2-TZVP with def2-SVP on C and H. So were that path's intermediates, and the reactants' complex and the deepest one where the potential binds them by over 34 kJ/mol, in one whole spin. That functional also gave the harmonic vibrations (by finite differences), the dipoles, the Mayer bond orders and the Hirshfeld charges, whose free atoms are spherical, spin-restricted Hartree–Fock ones.", "energies": "Single points on those structures in def2-TZVPD, with no counterpoise correction. ωB97M-V is the main method, and each molecule has the spin that is lowest in it. Open shells are unrestricted, and so is a singlet saddle, pair's complex or molecule with a partly filled d shell, where ωB97X-D3(BJ) finds that lower. Those states were tested for stability only in that functional, from which the others start. The d⁰ molecules of Cr, Ru and Os were tested too, unless a doubt says otherwise, but are taken as open shells only where all four functionals prefer that by 8 kJ/mol or more, since exact exchange favours it. Other singlet molecules are restricted and untested. r²SCAN has no exact exchange, and usually puts barriers too low. Spin–orbit coupling is left out, but for the levels of free O, OH and halogen atoms, which are from separate first-order PBE0 runs in our DFT code.", "CCSD(T)": "On restricted Hartree–Fock orbitals with a frozen core, in def2-TZVPP, plus MP2's change on going to def2-QZVPP. It isn't extrapolated to a complete basis. Transition metals' outer s and p shells, and the d shells of Ga to Br and In to I, are correlated in these valence bases with no counterpoise correction, which overbinds their saddles and complexes (by up to 26 kJ/mol, or 39%, in a few tests in MP2).", "thermal_terms": "Ideal gases at 1 bar, of rigid rotors with unscaled harmonic vibrations, each in one conformer. The entropy of modes under about 100 cm⁻¹ is damped by Grimme's formula. All the methods share these terms."}, "known_errors": ["Against measurements on small molecules, ωB97M-V missed three of our five marks. Its reaction enthalpies are off by 7 kJ/mol on average (8%) in 27 cases with no transition metal, which passed, and by 20 (24%) in 14 with one, which missed. Its 16 rates of abstraction are off threefold on average, which passed. Its 12 other rates are off twentyfold, and their changes between like cases by 106%, which missed. The worst are its only two of transition metals: Ti(NMe2)4 with NH3 is ten million times too slow, for no known reason, and Fe(CO)4 with H2, which changes spin, 20,000 times too fast. Its 20 activation energies are off by 7 kJ/mol (42%), which missed. In that order CCSD(T), which lacks that Ti case, is off by 6%, 16%, elevenfold, eightfold and 21%. Four more cases have no calculated rate. Nearly all the rates are of silanes and germanes, and none is of Mo, W, Ru, Rh or Ir, nor of an exchange between centres, a silylation, an addition to an oxo or a transfer of O.", "In 47 random cases with a rate, most of them small, a separate search from other random starts gave one over ten times higher in 1 (2%), by 300,000 times, and over ten times lower in 2.", "DFT refines only the potential's lowest saddle for a stage, unless that fails. "], "molecules": {"Al(CH3CH(CH3)O)(CH3)2": {"spin": "singlet", "reacting_bonds": ["C–H 1.11 Å, order 0.92"], "charges_e": ["Al +0.61", "C +0.03"], "dipole_D": 0.99, "symmetry_number": 1}, "Cl": {"spin": "doublet", "dipole_D": 0.0, "symmetry_number": 1}, "Al(CH3C(CH3)O)(CH3)2": {"spin": "doublet", "charges_e": ["Al +0.62"], "dipole_D": 0.88, "symmetry_number": 1}, "HCl": {"spin": "singlet", "reacting_bonds": ["Cl–H 1.28 Å, order 0.99"], "charges_e": ["Cl -0.13"], "dipole_D": 1.26, "symmetry_number": 1}}, "reaction_enthalpy_at_298_K_kJ_mol": {"ωB97M-V": -45.6, "PW6B95-D3(BJ)": -52.9, "PBE0-D3(BJ)": -56.0, "r²SCAN-D4": -65.2, "CCSD(T)": -37.0, "range": "28.2 kJ/mol, 55% of their mean size", "signs": "agree"}, "of_which_zero_point_kJ_mol": -18.8, "reaction_entropy_at_298_K_J_mol_K": 27.7, "ωB97M-V_reaction_free_energy_at_1_bar_kJ_mol": {"100 °C": -56.0, "200 °C": -59.1, "300 °C": -62.2, "400 °C": -65.4}, "paths": [{"whole_spin": "doublet", "tries": 312, "path": "None was found, which doesn't show that the reaction is slow.", "lowest_complexes_found": [{"what": "the reactants' complex", "enthalpy_over_the_free_reactants_at_298_K_kJ_mol": {"ωB97M-V": -188.1, "PW6B95-D3(BJ)": -196.6, "PBE0-D3(BJ)": -198.3, "r²SCAN-D4": -217.5, "range": "29.4 kJ/mol, 15% of their mean size", "signs": "agree"}, "entropy_at_298_K_J_mol_K": -118.5, "parting": ["C–H 1.11 Å, order 0.92"], "forming": ["Cl–H 3.19 Å, order 0.00"], "other_bonds_between_the_two": ["Al–Cl 2.13 Å, order 1.10"], "charge_on_the_first_reactants_atoms_e": 0.25, "spin_on_them": 0.97}]}], "notes_on_the_results": {"doubts": ["At 100 °C and 1 bar a complex's free energy in ωB97M-V is 88 kJ/mol under both the free reactants' and the products'. So once collisions have cooled it the pair can be held there."]}, "run_times": ["search over shapes, conformers and spins, with the learned potential OrbMol-v2, 3 runs (2 to 20 atoms): 10 to 100 s each on 4 vCPUs (AMD EPYC).", "ωB97X-D3(BJ) relaxations and vibrations, and single points in four functionals, in PySCF, 2 runs (19 to 20 atoms): 726 to 1,784 s each on 8 vCPUs (AMD EPYC).", "ωB97X-D3(BJ) relaxations and vibrations, and single points in four functionals, in PySCF, 2 runs (1 to 2 atoms): 4 to 8 s each on 4 vCPUs (AMD EPYC).", "search for a reaction's path, with the learned potential OrbMol-v2, 2 runs (21 atoms): 623 to 1,131 s each on 16 vCPUs (AMD EPYC).", "ωB97X-D3(BJ) relaxation of a complex, its vibrations, and single points in four functionals, in PySCF (21 atoms): 2,440 s on 8 vCPUs (AMD EPYC).", "CCSD(T) in a triple-zeta basis, and MP2 in that and a quadruple-zeta one, in PySCF (20 atoms): 2,099 s on 16 vCPUs (Intel Xeon).", "CCSD(T) in a triple-zeta basis, and MP2 in that and a quadruple-zeta one, in PySCF, 2 runs (1 to 2 atoms): 4 s each on 4 vCPUs (AMD EPYC).", "CCSD(T) in a triple-zeta basis, and MP2 in that and a quadruple-zeta one, in PySCF (19 atoms): 8,367 s on 32 vCPUs (AMD EPYC)."]}